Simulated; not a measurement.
{"formula": "La5Au2Zn", "space_group": "I4/mcm", "property": "Bader charges", "method": {"name": "r²SCAN, with Bader's analysis of the density", "program": "our DFT code", "known_error": "In our tests on over 100 crystals, our DFT code's and VASP's mean charges of an element differed by 0.01 e in the median, and by about 0.3 e at most, in perchlorates, where our DFT code's match a calculation with all the electrons."}, "notes": ["Sites are numbered by element in the order of the structure's list, and are given only where an element's atoms differ by 0.05 e or more.", "A Bader charge is not an oxidation state: in a salt it's usually smaller, and in an alloy it also counts how the atoms share the space.", "Our own script averages the atoms' charges, and gives any maximum of the density on a bond between two like atoms of a non-metal or metalloid to those atoms.", "Electrons between the atoms, as in an electride, count as an atom's unless the density has a maximum there.", "The values leave out spin–orbit coupling."], "caution": "The crystal's structure or ground state is in some doubt; see the notes after the results.", "values": {"mean_charges_e": {"La": 1.05, "Au": -1.84, "Zn": -1.56}, "charges_of_unlike_sites_e": {"La1": 1.19, "La2": 1.01}, "mean_basin_volumes_Å3": {"La": 27.2, "Au": 33.1, "Zn": 33.5}}, "structure": {"cell": {"a": 8.52, "c": 12.991}, "sites": [["La", "4c", 0, 0, 0], ["La", "16l", 0.1604, 0.6604, 0.1491], ["Au", "8h", 0.369, 0.869, 0], ["Zn", "4a", 0, 0, 0.25]], "relaxed_in": "r²SCAN", "starting_structure": "a guess, made by putting other elements into a known structure and scaling its cell"}, "ground_state": {"method": "r²SCAN", "program": "our DFT code", "energy_above_hull_meV_per_atom": 44, "magnetic_order": "ferromagnetic", "kind_of_order_is_decided_in_this_method": false}, "notes_on_the_results": {"notes": ["The remaining notes are on the crystal's structure and ground state.", "The crystal's relaxation moved far from the starting structure.", "The magnetic order is undecided, since a rougher run with opposed spins, which are slight within the atomic spheres, ended near or below parallel spins and wasn't followed up. DFT often gives a metal weak moments that the real one lacks, so this one's may not be real."]}, "run_times": {"this_property": ["Our DFT code, r²SCAN single point with Bader charges (16 atoms, 200 k-points, spin-polarised): 65 s on 16 vCPUs (AMD EPYC)."]}}